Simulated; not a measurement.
{"property": "nucleation of a metal on a surface: a small cluster, flat against heaped", "metal": "Rh", "atoms": 4, "substrate": "monolayer MoTe₂", "series": ["Rh clusters on monolayer MoTe₂, by the number of atoms", "Clusters of 4 atoms on monolayer MoTe₂, by the metal", "Clusters of 4 Rh atoms, by the substrate"], "slab": "It's one free-standing layer. Its cell has 48 atoms.", "method": "Plane-wave PAW DFT, with a dipole correction, a 2×2 k-mesh and 0.03 eV of Gaussian smearing, from which the energies are extrapolated to none. r²SCAN+rVV10 (cutoff 450 eV) chose the structures. PBEsol (420 eV) and rev-vdW-DF2 (420 eV) relaxed those again wherever they give a value, with no wider search. Each of these has its own lattice constant. HSE06+D3(BJ) (420 eV) gives single points on r²SCAN+rVV10's structures. In the DFT code each final energy had a search for lower electronic states with collinear spins, which doesn't try every magnetic order. There is no spin–orbit, zero-point or thermal term, and no vibrations were calculated. The free atom is in each method's lowest state, which needn't be the real atom's.", "search": "The learned potentials PET-MAD-S v1.6.0 and PET-OMat-S v1.0.0 (with D3) and a third one relaxed 450 random, grown and altered starts, and any that split or came within 4.3 Å of its periodic image was dropped. r²SCAN+rVV10 at 450 eV on a 1×1 k-mesh shifted off Γ began to relax 20 of their low structures, and went on with 5, of which 2 had the full settings. A potential also chose some of the relaxations' steps, but every structure here ends on DFT's own forces (at most 0.06 eV/Å, or 0.08 in the other relaxed methods).", "definitions": "A cluster is heaped if an atom sits on top of others, or stands over 1.2 Å above one and clearly further from the slab, so an upright one counts. Any other is called flat, and can be tilted, puckered or even three-dimensional. Either may be a saddle. One under which a bond of the slab has parted counts apart, as reacted. Reactions, alloying and defects weren't searched for. But for their difference, the energies are of the lower of flat and heaped, and a positive binding is a gain.", "known_errors": "This method missed our own marks against measurements. In r²SCAN+rVV10, dimers' binding on metals had a median error of 47% (0.09 eV; always guessing the measured median gives 34%), too strong in 6 of 14, with the right sign in 10 of 11 changes over 0.1 eV. Lone atoms' binding, nearly all on metals, had a median error of 26% (0.53 eV; always guessing the measured median gives 15%), too strong in 21 of 26, with the right sign in 48 of 62 changes over 0.1 eV. Whether the flat cluster of six is the lower gave the observed wetting in 50 of 59 pairs, and wrongly said 'wets' in 9 and 'does not wet' in 0, while guessing that metals alone are wetted gets 50. No nitride, silica or passivated face was among these. A search of twice the effort from another seed, on 25 random pairs of this sort, ended over 0.1 eV lower for 8 of 129 structures and as much higher for 1 (by at most 1.2 eV, or 11% of that one's binding against free atoms). It found 6 forms that the first hadn't, and missed 3. With a denser mesh (and a metal one layer thicker) or a wider sheet, the binding per atom of 12 clusters of four against free atoms moved by at most 0.09 eV (2%). Heaped less flat moved by at most 0.11 eV (10% of its mean size), but for one case whose new search missed the lowest heap, by 2.0 eV.", "doubts": ["Some of these results are doubtful; see the notes after them."], "note": "Its flat form's atoms differ in height by 1.1 Å, so that form isn't a level layer.", "energies_eV": {"heaped less flat, for the whole cluster (positive if flat is lower)": {"r²SCAN+rVV10": -0.02, "PBEsol": 0.03, "rev-vdW-DF2": 0.0, "HSE06+D3(BJ)": -0.05}, "binding per atom, against lone adatoms": {"r²SCAN+rVV10": 0.63, "PBEsol": 0.65, "rev-vdW-DF2": 0.67, "HSE06+D3(BJ)": 0.51}, "binding of the last atom, against a lone adatom": {"r²SCAN+rVV10": 1.39, "PBEsol": 1.42, "rev-vdW-DF2": 1.41}, "energy per atom over the bulk metal": {"r²SCAN+rVV10": 2.09, "PBEsol": 2.1, "rev-vdW-DF2": 2.07}, "binding per atom, against free atoms": {"r²SCAN+rVV10": 3.7, "PBEsol": 4.58, "rev-vdW-DF2": 4.04, "HSE06+D3(BJ)": 3.39}, "binding against two clusters, of 2 and 2 atoms": {"r²SCAN+rVV10": -0.41, "PBEsol": -0.35, "rev-vdW-DF2": -0.45, "HSE06+D3(BJ)": -0.77}}, "agreement_on_the_sign": {"heaped less flat, for the whole cluster (positive if flat is lower)": "too close to tell, as a value is within 0.05 eV of zero", "binding per atom, against lone adatoms": "all 4 methods agree"}, "structures_in_r²SCAN+rVV10": {"surface_cell_ang": [[14.16, 0.0], [7.08, 12.26]], "flat": {"shape": "three-dimensional", "raised_atoms": 0, "distances_between_neighbours_ang": [2.41, 2.41, 2.43], "each_atom's_nearest_in_the_slab_ang": ["Te 2.49, Te 2.49, Te 2.52", "Te 2.49, Te 2.49, Te 2.52", "Te 2.49, Te 2.49, Te 2.52", "Te 3.23"], "heights_over_the_clean_slab's_highest_atom_but_H_ang": [1.33, 1.33, 1.33, 2.47], "largest_move_of_a_slab_atom_but_H_ang": 0.24, "bader_charge_e": -0.81, "atoms'_Hirshfeld_moments_muB": [0.2, -0.1, -0.1, -0.1], "moment_of_the_cell_muB": 0.0, "highest_filled_and_lowest_empty_level_on_the_mesh_from_the_vacuum_eV": [-4.68, -4.4], "binding_within_the_cluster_lifted_off_and_frozen_eV": 6.97, "binding_of_that_frozen_cluster_to_the_slab_eV": 7.81, "distance_to_its_periodic_image_ang": 10.5, "atoms_from_its_middle_ang": ["Rh 1.85 1.07 -0.29", "Rh 0.00 -2.13 -0.29", "Rh -1.85 1.07 -0.29", "Rh -0.01 0.00 0.86"], "nearest_slab_atoms_ang": ["Te 1.94 -1.11 -1.48", "Te 0.01 2.23 -1.48", "Te -1.94 -1.12 -1.48", "Te 3.71 2.14 -1.61", "Te 0.00 -4.26 -1.63", "Te -3.69 2.13 -1.63", "Mo 1.82 1.05 -3.29", "Mo -1.81 1.05 -3.29", "Mo 0.00 -2.09 -3.29"]}, "heaped": {"shape": "three-dimensional", "raised_atoms": 1, "distances_between_neighbours_ang": [2.4, 2.46, 2.46], "each_atom's_nearest_in_the_slab_ang": ["Te 2.48, Te 2.49, Te 2.52", "Te 2.50, Te 2.50, Te 2.53", "Te 2.48, Te 2.48, Te 2.52", "Te 3.29"], "heights_over_the_clean_slab's_highest_atom_but_H_ang": [1.32, 1.33, 1.32, 2.55], "largest_move_of_a_slab_atom_but_H_ang": 0.23, "bader_charge_e": -0.8, "atoms'_Hirshfeld_moments_muB": [0.3, 0.0, 0.3, 1.0], "moment_of_the_cell_muB": 2.0, "highest_filled_and_lowest_empty_level_on_the_mesh_from_the_vacuum_eV": [-4.55, -4.44], "binding_within_the_cluster_lifted_off_and_frozen_eV": 6.98, "binding_of_that_frozen_cluster_to_the_slab_eV": 7.8, "distance_to_its_periodic_image_ang": 10.5, "atoms_from_its_middle_ang": ["Rh -1.82 1.07 -0.31", "Rh 0.00 -2.10 -0.30", "Rh 1.82 1.06 -0.31", "Rh 0.00 -0.03 0.92"], "nearest_slab_atoms_ang": ["Te 1.94 -1.10 -1.52", "Te -1.94 -1.10 -1.51", "Te 0.00 2.23 -1.53", "Te -3.70 2.16 -1.60", "Te 3.71 2.16 -1.59", "Te 0.00 -4.24 -1.64", "Mo 1.83 1.07 -3.30", "Mo -1.83 1.07 -3.30", "Mo 0.00 -2.09 -3.31"]}}, "states_in_HSE06+D3(BJ)": {"flat": {"moment_of_the_cell_muB": -2.0, "highest_filled_and_lowest_empty_level_on_the_mesh_from_the_vacuum_eV": [-4.66, -4.1]}, "heaped": {"moment_of_the_cell_muB": 2.0, "highest_filled_and_lowest_empty_level_on_the_mesh_from_the_vacuum_eV": [-4.73, -4.09]}, "clean slab": {"band_edges_from_the_vacuum_on_a_3x3_mesh_through_Gamma_eV": [-5.21, -3.7]}, "D3's_part_of_heaped_less_flat_which_can_jump_with_coordination_eV": 0.0}, "lone_adatom": {"binding_against_the_free_atom_eV": {"r²SCAN+rVV10": 3.06, "PBEsol": 3.93, "rev-vdW-DF2": 3.37, "HSE06+D3(BJ)": 2.88}, "in_r²SCAN+rVV10": {"each_atom's_nearest_in_the_slab_ang": ["Te 2.49, Te 2.49, Te 2.49"], "heights_over_the_clean_slab's_highest_atom_but_H_ang": [1.2], "largest_move_of_a_slab_atom_but_H_ang": 0.2, "bader_charge_e": -0.24, "atoms'_Hirshfeld_moments_muB": [0.5], "moment_of_the_cell_muB": 1.0, "highest_filled_and_lowest_empty_level_on_the_mesh_from_the_vacuum_eV": [-4.8, -4.52]}}, "free_atom's_unpaired_electrons": {"r²SCAN+rVV10": 3.0, "PBEsol": 3.0, "rev-vdW-DF2": 3.0, "HSE06+D3(BJ)": 3.0}, "bulk_metal_cohesive_energy_eV": {"r²SCAN+rVV10": 5.79, "PBEsol": 6.68, "rev-vdW-DF2": 6.11}, "clean_slab_in_r²SCAN+rVV10": {"band_edges_from_the_vacuum_on_a_3x3_mesh_through_Gamma_eV": [-5.07, -3.9]}, "other_runs": "Those of the lone adatom, the clean slab and the other references are in this pair's record of two atoms, and each smaller cluster's in its own.", "notes_on_the_results": {"doubts": ["With 3 Rh a reacted structure lies lower in r²SCAN+rVV10, so the intact ones that the energies use are only metastable.", "The program questioned the state or energy of the flat cluster in HSE06+D3(BJ) (unconfirmed_state) and the heaped cluster in HSE06+D3(BJ) (unconfirmed_state)."]}, "run_times": ["relaxations with a learned potential, and not DFT, 5 runs (52 atoms): 1 to 10 s each on one shared H100.", "search for a cluster's structures on the learned potential PET-MAD-S v1.6.0 (52 atoms): 138 s on 8 vCPUs (Intel Xeon).", "search for a cluster's structures on the learned potential PET-OMat-S v1.0.0 (52 atoms): 171 s on 8 vCPUs (Intel Xeon).", "r²SCAN+rVV10 points of a first look at a cluster, in the DFT code, 9 runs (52 atoms): 231 to 833 s each on 8 vCPUs (AMD EPYC, AMD EPYC 9755, Intel Xeon).", "r²SCAN+rVV10 points of a first look at a cluster (first steps chosen on PET-MAD-S v1.6.0, corrected to them), in the DFT code, 6 runs (52 atoms): 232 to 816 s each on 8 vCPUs (AMD EPYC, AMD EPYC 9755, Intel Xeon).", "r²SCAN+rVV10 points of a first look at a cluster (first steps chosen on PET-OMat-S v1.0.0, corrected to them), in the DFT code, 5 runs (52 atoms): 164 to 1,112 s each on 8 vCPUs (AMD EPYC, AMD EPYC 9755, Intel Xeon).", "r²SCAN+rVV10 points that relax a cluster, in the DFT code (52 atoms): 68 s on 8 vCPUs (AMD EPYC).", "r²SCAN+rVV10 points that relax a cluster (first steps chosen on PET-MAD-S v1.6.0, corrected to them), in the DFT code, 3 runs (52 atoms): 103 to 308 s each on 8 vCPUs (AMD EPYC 9755).", "r²SCAN+rVV10 points that relax a cluster, with the search for lower states, in the DFT code (52 atoms): 915 s on 16 vCPUs (AMD EPYC 9755).", "r²SCAN+rVV10 points that relax a cluster, with the search for lower states (first steps chosen on PET-MAD-S v1.6.0, corrected to them), in the DFT code (52 atoms): 1,599 s on 16 vCPUs (AMD EPYC 9755).", "PBEsol points that relax a cluster, with the search for lower states, in the DFT code (52 atoms): 354 s on 16 vCPUs (AMD EPYC).", "rev-vdW-DF2 points that relax a cluster, with the search for lower states, in the DFT code (52 atoms): 401 s on 16 vCPUs (AMD EPYC).", "HSE06+D3(BJ) single point of a cluster on its slab, with the search for lower states, in the DFT code, 2 runs (52 atoms): 177 to 240 s each on one H100.", "r²SCAN+rVV10 single points of a cluster lifted off its slab, with the search for lower states, in the DFT code, 2 runs (4 atoms): 283 to 758 s each on 8 vCPUs (Intel Xeon).", "PBEsol points that relax a cluster, with the search for lower states (first steps chosen on PET-MAD-S v1.6.0, corrected to them), in the DFT code (52 atoms): 717 s on 16 vCPUs (AMD EPYC 9755).", "rev-vdW-DF2 points that relax a cluster, with the search for lower states (first steps chosen on PET-MAD-S v1.6.0, corrected to them), in the DFT code (52 atoms): 1,167 s on 16 vCPUs (Intel Xeon)."]}